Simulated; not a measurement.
{"reaction": "MoHCl4 + H2 → MoH2Cl3 + HCl", "what": "Hydrogenolysis in the gas: one H of H2 takes the place of Cl on Mo, and that leaves with the other.", "about": "One reaction of two uncharged molecules in the gas. The first is a precursor for atomic layer or chemical vapour deposition, a fragment of one or the product of its earlier exchanges, and the other a co-reactant, etchant, by-product or radical that it may meet. Such reactions run where doses overlap, and are only analogues of those on a surface. The reaction was listed by rule, so the same pair may react faster in another way, and its molecules may never have been made. Each is taken as a monomer, though some, such as BH3 and many of Al's, dimerise. Formulas show which atoms are joined, and no multiple bonds.", "method": {"program": "PySCF 2.15.1, in Gaussian basis sets with density fitting. Elements beyond Kr have scalar-relativistic core potentials, and lighter ones no relativity.", "search": "The learned potential OrbMol-v2 searched each molecule's shapes, conformers and spins. It sought the path from random guesses with the bonds half made, and by drawing the free molecules together, and followed each saddle down on both sides. Isomers of one complex are taken to interconvert freely.", "structures": "The lowest few forms of each molecule and the lowest path's saddles were relaxed in ωB97X-D3(BJ), in def2-TZVP with def2-SVP on C and H. So were that path's intermediates, and the reactants' complex and the deepest one where the potential binds them by over 34 kJ/mol, in one whole spin. That functional also gave the harmonic vibrations (by finite differences), the dipoles, the Mayer bond orders and the Hirshfeld charges, whose free atoms are spherical, spin-restricted Hartree–Fock ones.", "energies": "Single points on those structures in def2-TZVPD, with no counterpoise correction. ωB97M-V is the main method, and each molecule has the spin that is lowest in it. Open shells are unrestricted, and so is a singlet saddle, pair's complex or molecule with a partly filled d shell, where ωB97X-D3(BJ) finds that lower. Those states were tested for stability only in that functional, from which the others start. The d⁰ molecules of Cr, Ru and Os were tested too, unless a doubt says otherwise, but are taken as open shells only where all four functionals prefer that by 8 kJ/mol or more, since exact exchange favours it. Other singlet molecules are restricted and untested. r²SCAN has no exact exchange, and usually puts barriers too low. Spin–orbit coupling is left out, but for the levels of free O, OH and halogen atoms, which are from separate first-order PBE0 runs in our DFT code.", "CCSD(T)": "On restricted Hartree–Fock orbitals with a frozen core, in def2-TZVPP, plus MP2's change on going to def2-QZVPP. It isn't extrapolated to a complete basis. Transition metals' outer s and p shells, and the d shells of Ga to Br and In to I, are correlated in these valence bases with no counterpoise correction, which overbinds their saddles and complexes (by up to 26 kJ/mol, or 39%, in a few tests in MP2).", "thermal_terms": "Ideal gases at 1 bar, of rigid rotors with unscaled harmonic vibrations, each in one conformer. The entropy of modes under about 100 cm⁻¹ is damped by Grimme's formula. All the methods share these terms.", "rates": "Transition-state theory from the free reactants over each saddle, with Eckart's tunnelling. That is in series with their meeting, as hard spheres 5 Å across, and with the products' parting, by detailed balance with such a meeting (or for a single product, with its falling apart at kT/h). They're forward rates, in the limit of high pressure, with any complex in a steady state. An error of 10 kJ/mol changes one eightfold at 300 °C. The shared entropies' error can be tenfold too, and isn't in the spread."}, "known_errors": ["Against measurements on small molecules, ωB97M-V missed three of our five marks. Its reaction enthalpies are off by 7 kJ/mol on average (8%) in 27 cases with no transition metal, which passed, and by 20 (24%) in 14 with one, which missed. Its 16 rates of abstraction are off threefold on average, which passed. Its 12 other rates are off twentyfold, and their changes between like cases by 106%, which missed. The worst are its only two of transition metals: Ti(NMe2)4 with NH3 is ten million times too slow, for no known reason, and Fe(CO)4 with H2, which changes spin, 20,000 times too fast. Its 20 activation energies are off by 7 kJ/mol (42%), which missed. In that order CCSD(T), which lacks that Ti case, is off by 6%, 16%, elevenfold, eightfold and 21%. Four more cases have no calculated rate. Nearly all the rates are of silanes and germanes, and none is of Mo, W, Ru, Rh or Ir, nor of an exchange between centres, a silylation, an addition to an oxo or a transfer of O.", "In 47 random cases with a rate, most of them small, a separate search from other random starts gave one over ten times higher in 1 (2%), by 300,000 times, and over ten times lower in 2.", "DFT refines only the potential's lowest saddle for a stage, unless that fails. "], "molecules": {"MoHCl4": {"spin": "doublet", "reacting_bonds": ["Mo–Cl 2.26 Å, order 1.12"], "charges_e": ["Mo +0.61"], "dipole_D": 0.03, "symmetry_number": 2}, "H2": {"spin": "singlet", "reacting_bonds": ["H–H 0.76 Å, order 1.00"], "dipole_D": 0.0, "symmetry_number": 2}, "MoH2Cl3": {"spin": "doublet", "reacting_bonds": ["Mo–H 1.64 Å, order 0.83"], "charges_e": ["Mo +0.56"], "dipole_D": 0.75, "symmetry_number": 1}, "HCl": {"spin": "singlet", "reacting_bonds": ["H–Cl 1.28 Å, order 0.99"], "dipole_D": 1.26, "symmetry_number": 1}}, "reaction_enthalpy_at_298_K_kJ_mol": {"ωB97M-V": 25.6, "PW6B95-D3(BJ)": 44.4, "PBE0-D3(BJ)": 37.8, "r²SCAN-D4": 58.2, "CCSD(T)": 31.2, "range": "32.6 kJ/mol, 83% of their mean size", "signs": "agree"}, "of_which_zero_point_kJ_mol": 2.4, "reaction_entropy_at_298_K_J_mol_K": 38.1, "ωB97M-V_reaction_free_energy_at_1_bar_kJ_mol": {"100 °C": 11.3, "200 °C": 7.5, "300 °C": 3.7, "400 °C": 0.1}, "paths": [{"whole_spin": "doublet", "tries": 216, "path": "The lowest found. A lower one may exist.", "stages": [{"saddle_between": "the reactants' complex and the products' complex, by descents in DFT", "imaginary_mode_cm-1": "785i", "enthalpy_over_the_free_reactants_at_298_K_kJ_mol": {"ωB97M-V": 93.5, "PW6B95-D3(BJ)": 96.1, "PBE0-D3(BJ)": 84.6, "r²SCAN-D4": 85.3, "CCSD(T)": 90.0, "range": "11.5 kJ/mol, 13% of their mean size", "signs": "agree"}, "of_which_zero_point_kJ_mol": 10.5, "entropy_at_298_K_J_mol_K": -121.2, "parting": ["Mo–Cl 2.52 Å, order 0.66", "H–H 0.98 Å, order 0.36"], "forming": ["Mo–H 1.78 Å, order 0.54", "H–Cl 1.63 Å, order 0.37"], "other_bonds_between_the_two": ["Mo–H 1.92 Å, order 0.24"], "charge_on_the_first_reactants_atoms_e": -0.07, "spin_on_them": 0.99, "structure_Å": "Mo 0.00 0.00 0.00; Cl -1.99 -0.35 0.92; Cl 2.10 0.93 -1.04; Cl -0.43 -0.89 -2.05; Cl 1.28 -0.72 1.68; H 0.10 1.47 0.74; H 0.56 1.44 -1.15; H -0.40 1.47 -0.92"}]}], "rates": {"°C": [100, 200, 300, 400], "log10_rate_constant_cm3_per_molecule_and_s": {"ωB97M-V": [-25.6, -22.8, -20.9, -19.5], "PW6B95-D3(BJ)": [-26.0, -23.0, -21.1, -19.7], "PBE0-D3(BJ)": [-24.4, -21.8, -20.0, -18.8], "r²SCAN-D4": [-24.5, -21.8, -20.1, -18.9], "CCSD(T)": [-25.1, -22.4, -20.5, -19.2], "range": [1.6, 1.2, 1.1, 0.9]}, "ωB97M-V_log10_chance_per_collision": [-16.8, -14.0, -12.1, -10.8], "ωB97M-V_limited_at_300_°C_by": "a saddle", "ωB97M-V_tunnelling_factor_at_the_highest_saddle": [1.5, 1.3, 1.2, 1.1]}, "doubts": ["Some of these results are doubtful; see the notes after them."], "notes_on_the_results": {"doubts": ["DFT didn't confirm the potential's lowest saddle for a stage of the doublet path, so the one given is from its next, which was up to 39 kJ/mol higher."]}, "run_times": ["search over shapes, conformers and spins, with the learned potential OrbMol-v2, 4 runs (2 to 6 atoms): 10 to 22 s each on 4 vCPUs (AMD EPYC, Intel Xeon).", "ωB97X-D3(BJ) relaxations and vibrations, and single points in four functionals, in PySCF, 3 runs (6 atoms): 811 to 1,041 s each on 16 vCPUs (AMD EPYC).", "ωB97X-D3(BJ) relaxations and vibrations, and single points in four functionals, in PySCF, 2 runs (2 atoms): 8 s each on 4 vCPUs (AMD EPYC).", "search for a reaction's path, with the learned potential OrbMol-v2, 2 runs (8 atoms): 195 s each on 16 vCPUs (AMD EPYC, Intel Xeon).", "ωB97X-D3(BJ) saddle search and vibrations, and single points in four functionals, in PySCF (8 atoms): 5,563 s on 8 vCPUs (AMD EPYC).", "CCSD(T) in a triple-zeta basis, and MP2 in that and a quadruple-zeta one, in PySCF, 2 runs (6 to 8 atoms): 1,806 to 5,505 s each on 16 vCPUs (AMD EPYC, Intel Xeon).", "CCSD(T) in a triple-zeta basis, and MP2 in that and a quadruple-zeta one, in PySCF, 2 runs (2 atoms): 4 s each on 4 vCPUs (AMD EPYC).", "search for forms with the ligands in other places, with the learned potential OrbMol-v2 (6 atoms): 32 s on 4 vCPUs (AMD EPYC).", "CCSD(T) in a triple-zeta basis, and MP2 in that and a quadruple-zeta one, in PySCF (6 atoms): 1,511 s on 8 vCPUs (AMD EPYC)."]}